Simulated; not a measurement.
{"series": "Thermal ALD from Rh(acac)3 and AlH3(N(CH3)3)", "what_changes": "the film or its face", "about": "These values are gathered from the members' own records, and the series may have further members that aren't given here. A pair of members is compared in the methods that have both. The methods disagree on it if two put it in opposite orders, each by more than any stated margin, and it's otherwise too close to tell if one is within that margin. Signs are counted likewise. A percentage is null where the mean size is within the margin. Agreement between methods doesn't show that they're right.", "quantities": [{"quantity": "the lowest temperature at which one dose of the precursor by itself leaves a C atom a nm² in broken ligands, in K", "methods_and_checks": ["Our own mean-field simulations of thermal ALD on one face of the film, every 25 °C from 50 to 650 °C, with rate constants from plane-wave DFT: rev-vdW-DF2's structures and vibrations, and each functional's single points. Doses are 10 Pa of the precursor for 2 s and 100 Pa of each co-reactant for 10 s. optB88-vdW is close kin to rev-vdW-DF2, and RPBE has no dispersion, which can give a molecule a false barrier to landing. The model has only the film's own surface and buries free carbon only where a quantity says so, so it can miss the decomposition that ends a real window. It assumes that by-products never return, so that an uphill cycle can run, that a dose of Si or B limits itself, and that just one layer of a compound film can react in a cycle, and mixes freely. It also assumes that H and a co-reactant's own species don't crowd the precursor's, though in DFT's layers they do. Many windows rest on that, so a note gives rev-vdW-DF2's value with shared crowding where it differs. Each cycle has its own list of steps, whose choice can change a carbon-bearing precursor's growth hundreds of times, and decide whether there is any. A full layer can jam, since a step's products need their whole size in it, which can give a false lack of growth. Growth can be very sensitive to those sizes: making one residue 7% smaller cut one cycle's a hundredfold, and giving fragments that differ only in H their own sizes, in place of one, moved some onsets by over 200 K, in several functionals alike. Growth counts as the film's where it's near its composition, the precursor doesn't go on depositing with its residues, and no one foreign solid stays favoured, with over one atom a nm² of its foreign elements on the face, through all the doses (in unlimited growth, the precursor's) of the last cycle, or of most of the last ones where they swing. One usually is after some dose, so a real film may be impure. Growth doesn't count as self-limited where a longer dose of the precursor, or of a co-reactant with Al or Zn, was found to raise the deposit steeply, to several layers. All four functionals put every checked deposition from a halide, a carbonyl or RuO4 too far uphill, by about half of its enthalpy's mean size, so a lack of growth, or etching, may be false even where they agree. This model missed our pass mark against published processes (70% of each outcome right, and temperatures within 50 K, better than guessing their median and 75% in order). So did an earlier version, whose cases guided its changes. It ran at its own doses, on flat faces, and is fitted to no case, but wasn't built blind to any. Growth counted, self-limited or not, at any temperature that the paper tried, unless one foreign solid stayed favoured. The figures are rev-vdW-DF2's. Its new cases are too few for a pass. Of 6 processes that grew the metal, it grew it in 3, but all of those are just old cases with one more dose. In 6 that grew an oxide or a nitride, it grew no metal, but nothing else either. For 7 precursors, its temperatures of decomposition were a mean 219 K from the published ones (42% of the absolute temperature; +162 K with its sign), or 120 K (23%; +40 K) if their carbon can become graphite, against 85 K for guessing their median. Many of the published ones are only upper bounds, and one is disputed. On the old cases, which are no test of the changes, it grew the metal in 19 of the 24 that did (RPBE in 4, and rev-vdW-DF2 in 2 if every adsorbate crowds every other), and wrongly in 3 of the 11 that didn't. It was off by 78 K (16%; +58 K) in 18 lowest reported temperatures of growth, against 47 K for guessing, and by 267 K (50%; +255 K) in 8 of decomposition, or 126 K (24%; +37 K) with graphite, against 86 K. Temperatures outside 50 to 650 °C count as those ends, and without graphite 9 of the 15 precursors didn't decompose below 650 °C. Most of the processes that grew the metal burn the ligands of Ru, Rh or Ir, and none confirms the model's growth from a chloride, or of a silicide or an aluminide. The model also missed our pass mark on published processes for Co, Cu, Ni, Pt, W and four nitrides, with no silicide or aluminide among them. They were listed beforehand, but the model was then changed after runs on closely related cycles, and a few weren't calculated. In rev-vdW-DF2 it grew the metal in 13 of 15 that did (7 if every adsorbate crowds every other, and 4 in RPBE), though two of those were only a Cu precursor's own decomposition. The count stayed at 13 until more of nitrogen's steps were added, which made it 14, but that came after these results had been seen, so the gain is no test. It grew the metal in just 2 of 12 more that had been set aside as poorer tests. It grew a conducting nitride in 2 of 10 that did, and only from 450 °C. Of 28 that gave an oxide, another nitride or nothing, it wrongly grew the conductor in 11 (4 with that crowding), and nothing in 14. With O₂ or O₃ as the only co-reactant, all 12 processes of Co, Cu, Ni and W really gave oxides, but it gave the metal in 7. It was off by a mean 122 K (23% of the absolute temperature; +89 K with its sign) in 11 lowest reported temperatures of growth, most of all on the nitrides, against 79 K for guessing their median. In 11 temperatures of decomposition, many only bounds and none on Cu or Ni, it was off by 264 K (51%; +264 K), or 135 K (26%; +84 K) with graphite, against 66 K. Those figures count as 650 °C the 2 that didn't grow below that, and the 7 that didn't decompose (1 with graphite)."], "members": [{"member": "Rh(111)", "note": "None up to 923 K in RPBE. Perhaps lower in rev-vdW-DF2, r²SCAN+rVV10 and optB88-vdW. The precursor's carbon has no sink in the model's main runs, so any that stays shuts the face, and limits the growth by assumption. A lack of deposition by the precursor alone, or a window's upper end, is therefore no sign that it's stable. In the other limit, if its carbon can also become graphite with no barrier, which may be too easy, the precursor alone first goes on depositing at 225 °C in rev-vdW-DF2. Only bare C atoms and chains become graphite, so any other fragments can jam the face, and delay that by over 100 K.", "rev-vdW-DF2": 323.0, "r²SCAN+rVV10": 323.0, "optB88-vdW": 323.0}, {"member": "RhAl(110)", "note": "None up to 923 K in RPBE. Perhaps lower in optB88-vdW. The precursor's carbon has no sink in the model's main runs, so any that stays shuts the face, and limits the growth by assumption. A lack of deposition by the precursor alone, or a window's upper end, is therefore no sign that it's stable. In the other limit, if its carbon can also become graphite with no barrier, which may be too easy, the precursor alone still stops up to 650 °C in rev-vdW-DF2. Other residues, or fragments that don't reach bare C, can still shut the face, so that is no sign of stability either.", "rev-vdW-DF2": 348.0, "r²SCAN+rVV10": 373.0, "optB88-vdW": 323.0}], "agreement": {"margin": 25.0, "all methods": {"on_each_member's_sign": {"agree": 2, "disagree": 0}, "on_each_pair's_order": {"agree": 0, "disagree": 0, "too_close_to_tell": 1}}, "r²SCAN+rVV10 against rev-vdW-DF2": {"on_each_member's_sign": {"agree": 2, "disagree": 0}, "on_each_pair's_order": {"agree": 0, "disagree": 0, "too_close_to_tell": 1}, "mean_difference": 12.5, "mean_absolute_difference_as_percent_of_the_mean_size": 3.7, "mean_absolute_difference_in_changes_between_members_as_percent_of_their_mean_size": null}, "optB88-vdW against rev-vdW-DF2": {"on_each_member's_sign": {"agree": 2, "disagree": 0}, "on_each_pair's_order": {"agree": 0, "disagree": 0, "too_close_to_tell": 1}, "mean_difference": -12.5, "mean_absolute_difference_as_percent_of_the_mean_size": 3.7, "mean_absolute_difference_in_changes_between_members_as_percent_of_their_mean_size": null}}}, {"quantity": "the width of the film's window of self-limited growth up to 400 °C, in K (25 for each temperature in it)", "methods_and_checks": ["Our own mean-field simulations of thermal ALD on one face of the film, every 25 °C from 50 to 650 °C, with rate constants from plane-wave DFT: rev-vdW-DF2's structures and vibrations, and each functional's single points. Doses are 10 Pa of the precursor for 2 s and 100 Pa of each co-reactant for 10 s. optB88-vdW is close kin to rev-vdW-DF2, and RPBE has no dispersion, which can give a molecule a false barrier to landing. The model has only the film's own surface and buries free carbon only where a quantity says so, so it can miss the decomposition that ends a real window. It assumes that by-products never return, so that an uphill cycle can run, that a dose of Si or B limits itself, and that just one layer of a compound film can react in a cycle, and mixes freely. It also assumes that H and a co-reactant's own species don't crowd the precursor's, though in DFT's layers they do. Many windows rest on that, so a note gives rev-vdW-DF2's value with shared crowding where it differs. Each cycle has its own list of steps, whose choice can change a carbon-bearing precursor's growth hundreds of times, and decide whether there is any. A full layer can jam, since a step's products need their whole size in it, which can give a false lack of growth. Growth can be very sensitive to those sizes: making one residue 7% smaller cut one cycle's a hundredfold, and giving fragments that differ only in H their own sizes, in place of one, moved some onsets by over 200 K, in several functionals alike. Growth counts as the film's where it's near its composition, the precursor doesn't go on depositing with its residues, and no one foreign solid stays favoured, with over one atom a nm² of its foreign elements on the face, through all the doses (in unlimited growth, the precursor's) of the last cycle, or of most of the last ones where they swing. One usually is after some dose, so a real film may be impure. Growth doesn't count as self-limited where a longer dose of the precursor, or of a co-reactant with Al or Zn, was found to raise the deposit steeply, to several layers. All four functionals put every checked deposition from a halide, a carbonyl or RuO4 too far uphill, by about half of its enthalpy's mean size, so a lack of growth, or etching, may be false even where they agree. This model missed our pass mark against published processes (70% of each outcome right, and temperatures within 50 K, better than guessing their median and 75% in order). So did an earlier version, whose cases guided its changes. It ran at its own doses, on flat faces, and is fitted to no case, but wasn't built blind to any. Growth counted, self-limited or not, at any temperature that the paper tried, unless one foreign solid stayed favoured. The figures are rev-vdW-DF2's. Its new cases are too few for a pass. Of 6 processes that grew the metal, it grew it in 3, but all of those are just old cases with one more dose. In 6 that grew an oxide or a nitride, it grew no metal, but nothing else either. For 7 precursors, its temperatures of decomposition were a mean 219 K from the published ones (42% of the absolute temperature; +162 K with its sign), or 120 K (23%; +40 K) if their carbon can become graphite, against 85 K for guessing their median. Many of the published ones are only upper bounds, and one is disputed. On the old cases, which are no test of the changes, it grew the metal in 19 of the 24 that did (RPBE in 4, and rev-vdW-DF2 in 2 if every adsorbate crowds every other), and wrongly in 3 of the 11 that didn't. It was off by 78 K (16%; +58 K) in 18 lowest reported temperatures of growth, against 47 K for guessing, and by 267 K (50%; +255 K) in 8 of decomposition, or 126 K (24%; +37 K) with graphite, against 86 K. Temperatures outside 50 to 650 °C count as those ends, and without graphite 9 of the 15 precursors didn't decompose below 650 °C. Most of the processes that grew the metal burn the ligands of Ru, Rh or Ir, and none confirms the model's growth from a chloride, or of a silicide or an aluminide. The model also missed our pass mark on published processes for Co, Cu, Ni, Pt, W and four nitrides, with no silicide or aluminide among them. They were listed beforehand, but the model was then changed after runs on closely related cycles, and a few weren't calculated. In rev-vdW-DF2 it grew the metal in 13 of 15 that did (7 if every adsorbate crowds every other, and 4 in RPBE), though two of those were only a Cu precursor's own decomposition. The count stayed at 13 until more of nitrogen's steps were added, which made it 14, but that came after these results had been seen, so the gain is no test. It grew the metal in just 2 of 12 more that had been set aside as poorer tests. It grew a conducting nitride in 2 of 10 that did, and only from 450 °C. Of 28 that gave an oxide, another nitride or nothing, it wrongly grew the conductor in 11 (4 with that crowding), and nothing in 14. With O₂ or O₃ as the only co-reactant, all 12 processes of Co, Cu, Ni and W really gave oxides, but it gave the metal in 7. It was off by a mean 122 K (23% of the absolute temperature; +89 K with its sign) in 11 lowest reported temperatures of growth, most of all on the nitrides, against 79 K for guessing their median. In 11 temperatures of decomposition, many only bounds and none on Cu or Ni, it was off by 264 K (51%; +264 K), or 135 K (26%; +84 K) with graphite, against 66 K. Those figures count as 650 °C the 2 that didn't grow below that, and the 7 that didn't decompose (1 with graphite)."], "members": [{"member": "Rh(111)", "note": "The precursor's carbon has no sink in the model's main runs, so any that stays shuts the face, and limits the growth by assumption. A lack of deposition by the precursor alone, or a window's upper end, is therefore no sign that it's stable. In the other limit, if its carbon can also become graphite with no barrier, which may be too easy, the precursor alone first goes on depositing at 225 °C in rev-vdW-DF2. Only bare C atoms and chains become graphite, so any other fragments can jam the face, and delay that by over 100 K.", "rev-vdW-DF2": 0.0, "r²SCAN+rVV10": 0.0, "optB88-vdW": 0.0, "RPBE": 0.0}, {"member": "RhAl(110)", "note": "The precursor's carbon has no sink in the model's main runs, so any that stays shuts the face, and limits the growth by assumption. A lack of deposition by the precursor alone, or a window's upper end, is therefore no sign that it's stable. In the other limit, if its carbon can also become graphite with no barrier, which may be too easy, the precursor alone still stops up to 650 °C in rev-vdW-DF2. Other residues, or fragments that don't reach bare C, can still shut the face, so that is no sign of stability either.", "rev-vdW-DF2": 0.0, "r²SCAN+rVV10": 0.0, "optB88-vdW": 0.0, "RPBE": 0.0}], "agreement": {"margin": 25.0, "all methods but RPBE": {"on_each_member's_sign": {"agree": 0, "disagree": 0, "too_close_to_tell": 2}, "on_each_pair's_order": {"agree": 0, "disagree": 0, "too_close_to_tell": 1}}, "all methods": {"on_each_member's_sign": {"agree": 0, "disagree": 0, "too_close_to_tell": 2}, "on_each_pair's_order": {"agree": 0, "disagree": 0, "too_close_to_tell": 1}}, "r²SCAN+rVV10 against rev-vdW-DF2": {"on_each_member's_sign": {"agree": 0, "disagree": 0, "too_close_to_tell": 2}, "on_each_pair's_order": {"agree": 0, "disagree": 0, "too_close_to_tell": 1}, "mean_difference": 0.0, "mean_absolute_difference_as_percent_of_the_mean_size": null, "mean_absolute_difference_in_changes_between_members_as_percent_of_their_mean_size": null}, "optB88-vdW against rev-vdW-DF2": {"on_each_member's_sign": {"agree": 0, "disagree": 0, "too_close_to_tell": 2}, "on_each_pair's_order": {"agree": 0, "disagree": 0, "too_close_to_tell": 1}, "mean_difference": 0.0, "mean_absolute_difference_as_percent_of_the_mean_size": null, "mean_absolute_difference_in_changes_between_members_as_percent_of_their_mean_size": null}, "RPBE against rev-vdW-DF2": {"on_each_member's_sign": {"agree": 0, "disagree": 0, "too_close_to_tell": 2}, "on_each_pair's_order": {"agree": 0, "disagree": 0, "too_close_to_tell": 1}, "mean_difference": 0.0, "mean_absolute_difference_as_percent_of_the_mean_size": null, "mean_absolute_difference_in_changes_between_members_as_percent_of_their_mean_size": null}}}]}